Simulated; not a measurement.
{"property": "nucleation of a metal on a surface: a small cluster, flat against heaped", "metal": "In", "atoms": 2, "substrate": "bare monoclinic HfO₂(-111)", "series": ["In clusters on bare monoclinic HfO₂(-111), by the number of atoms", "Clusters of 2 atoms on bare monoclinic HfO₂(-111), by the metal", "Clusters of 2 In atoms, by the substrate"], "slab": "The slab was cut from the bulk crystal, with 3 trilayers, of which the lowest is held. Its back is bare and relaxed. Its cell has 108 atoms.", "method": "Plane-wave PAW DFT, with a dipole correction, a 2×2 k-mesh and 0.03 eV of Gaussian smearing, from which the energies are extrapolated to none. r²SCAN+rVV10 (cutoff 570 eV) chose the structures. PBEsol (510 eV) and rev-vdW-DF2 (510 eV) relaxed those again wherever they give a value, with no wider search. All are on r²SCAN+rVV10's lattice. HSE06+D3(BJ) (510 eV) gives single points on r²SCAN+rVV10's structures. In the DFT code each final energy had a search for lower electronic states with collinear spins, which doesn't try every magnetic order. There is no spin–orbit, zero-point or thermal term, and no vibrations were calculated. The free atom is in each method's lowest state, which needn't be the real atom's.", "search": "The learned potentials PET-MAD-S v1.6.0 and PET-OMat-S v1.0.0 (with D3) and a third one relaxed 350 random, grown and altered starts, and any that split or came within 4.3 Å of its periodic image was dropped. r²SCAN+rVV10 at 450 eV on a 1×1 k-mesh shifted off Γ began to relax 14 of their low structures, and went on with 8, of which 1 had the full settings. A potential also chose some of the relaxations' steps, but every structure here ends on DFT's own forces (at most 0.06 eV/Å, or 0.08 in the other relaxed methods).", "definitions": "A cluster is heaped if an atom sits on top of others, or stands over 1.2 Å above one and clearly further from the slab, so an upright one counts. Any other is called flat, and can be tilted, puckered or even three-dimensional. Either may be a saddle. One under which a bond of the slab has parted counts apart, as reacted. Reactions, alloying and defects weren't searched for. But for their difference, the energies are of the lower of flat and heaped, and a positive binding is a gain.", "known_errors": "This method missed our own marks against measurements. In r²SCAN+rVV10, dimers' binding on metals had a median error of 47% (0.09 eV; always guessing the measured median gives 34%), too strong in 6 of 14, with the right sign in 10 of 11 changes over 0.1 eV. Lone atoms' binding, nearly all on metals, had a median error of 26% (0.53 eV; always guessing the measured median gives 15%), too strong in 21 of 26, with the right sign in 48 of 62 changes over 0.1 eV. Whether the flat cluster of six is the lower gave the observed wetting in 50 of 59 pairs, and wrongly said 'wets' in 9 and 'does not wet' in 0, while guessing that metals alone are wetted gets 50. No nitride, silica or passivated face was among these. A search of twice the effort from another seed, on 25 random pairs of this sort, ended over 0.1 eV lower for 8 of 129 structures and as much higher for 1 (by at most 1.2 eV, or 11% of that one's binding against free atoms). It found 6 forms that the first hadn't, and missed 3. With a denser mesh (and a metal one layer thicker) or a wider sheet, the binding per atom of 12 clusters of four against free atoms moved by at most 0.09 eV (2%). Heaped less flat moved by at most 0.11 eV (10% of its mean size), but for one case whose new search missed the lowest heap, by 2.0 eV.", "energies_eV": {"binding per atom, against lone adatoms": {"r²SCAN+rVV10": 0.22, "PBEsol": 0.32, "rev-vdW-DF2": 0.27, "HSE06+D3(BJ)": 0.28}, "binding of the last atom, against a lone adatom": {"r²SCAN+rVV10": 0.45, "PBEsol": 0.63, "rev-vdW-DF2": 0.54, "HSE06+D3(BJ)": 0.57}, "binding per atom, against free atoms": {"r²SCAN+rVV10": 1.76, "PBEsol": 1.73, "rev-vdW-DF2": 1.59, "HSE06+D3(BJ)": 1.72}}, "agreement_on_the_sign": {"binding per atom, against lone adatoms": "all 4 methods agree"}, "forms_not_found": {"heaped": "Of the heaped structures that r²SCAN+rVV10 followed, 6 became flat."}, "structures_in_r²SCAN+rVV10": {"surface_cell_ang": [[11.87, 0.0], [-4.94, 11.03]], "flat": {"shape": "a line", "raised_atoms": 0, "distances_between_neighbours_ang": [3.03], "each_atom's_nearest_in_the_slab_ang": ["O 2.44, O 2.48", "O 2.60, O 2.82"], "heights_over_the_clean_slab's_highest_atom_but_H_ang": [1.68, 1.17], "largest_move_of_a_slab_atom_but_H_ang": 0.21, "bader_charge_e": 0.36, "atoms'_Hirshfeld_moments_muB": [0.0, 0.0], "moment_of_the_cell_muB": 0.0, "highest_filled_and_lowest_empty_level_on_the_mesh_from_the_vacuum_eV": [-4.16, -2.83], "binding_within_the_cluster_lifted_off_and_frozen_eV": 1.42, "binding_of_that_frozen_cluster_to_the_slab_eV": 2.11, "distance_to_its_periodic_image_ang": 9.3, "atoms_from_its_middle_ang": ["In -0.95 1.16 0.25", "In 0.95 -1.16 -0.25"], "nearest_slab_atoms_ang": ["O -1.89 0.88 -1.97", "O 0.79 1.77 -1.41", "O 0.68 -0.56 -2.77", "O -0.03 -2.86 -2.28", "Hf 1.93 -2.37 -2.82", "Hf -0.67 2.86 -2.36", "Hf -1.32 -1.16 -2.58"]}}, "states_in_HSE06+D3(BJ)": {"flat": {"moment_of_the_cell_muB": 0.0, "highest_filled_and_lowest_empty_level_on_the_mesh_from_the_vacuum_eV": [-4.24, -2.52]}, "clean slab": {"band_edges_from_the_vacuum_on_a_2x2_mesh_through_Gamma_eV": [-7.52, -1.91]}}, "lone_adatom": {"binding_against_the_free_atom_eV": {"r²SCAN+rVV10": 1.54, "PBEsol": 1.42, "rev-vdW-DF2": 1.32, "HSE06+D3(BJ)": 1.44}, "in_r²SCAN+rVV10": {"each_atom's_nearest_in_the_slab_ang": ["O 2.35, O 2.56"], "heights_over_the_clean_slab's_highest_atom_but_H_ang": [1.18], "largest_move_of_a_slab_atom_but_H_ang": 0.23, "bader_charge_e": 0.27, "atoms'_Hirshfeld_moments_muB": [0.4], "moment_of_the_cell_muB": 1.0, "highest_filled_and_lowest_empty_level_on_the_mesh_from_the_vacuum_eV": [-3.92, -2.81]}}, "free_atom's_unpaired_electrons": {"r²SCAN+rVV10": 1.0, "PBEsol": 1.0, "rev-vdW-DF2": 1.0, "HSE06+D3(BJ)": 1.0}, "clean_slab_in_r²SCAN+rVV10": {"band_edges_from_the_vacuum_on_a_2x2_mesh_through_Gamma_eV": [-6.84, -2.35]}, "run_times": ["relaxations with a learned potential, and not DFT, 5 runs (109 to 110 atoms): 1 to 12 s each on one shared H100.", "search for a cluster's structures on the learned potential PET-MAD-S v1.6.0, 2 runs (109 to 110 atoms): 276 to 526 s each on 8 vCPUs (AMD EPYC, Intel Xeon).", "search for a cluster's structures on the learned potential PET-OMat-S v1.0.0, 2 runs (109 to 110 atoms): 217 to 498 s each on 8 vCPUs (Intel Xeon).", "r²SCAN+rVV10 points of a first look at a cluster, in the DFT code, 10 runs (109 to 110 atoms): 172 to 798 s each on 8 vCPUs (AMD EPYC, Intel Xeon).", "r²SCAN+rVV10 points of a first look at a cluster (first steps chosen on PET-MAD-S v1.6.0, corrected to them), in the DFT code, 6 runs (109 to 110 atoms): 203 to 1,061 s each on 8 vCPUs (AMD EPYC, Intel Xeon).", "r²SCAN+rVV10 points of a first look at a cluster (first steps chosen on PET-OMat-S v1.0.0, corrected to them), in the DFT code, 6 runs (109 to 110 atoms): 231 to 930 s each on 8 vCPUs (AMD EPYC, Intel Xeon).", "r²SCAN+rVV10 points that relax a cluster, in the DFT code, 5 runs (109 to 110 atoms): 36 to 269 s each on 8 vCPUs (AMD EPYC, Intel Xeon).", "r²SCAN+rVV10 points that relax a cluster (first steps chosen on PET-MAD-S v1.6.0, corrected to them), in the DFT code, 5 runs (109 to 110 atoms): 541 to 2,124 s each on 8 vCPUs (AMD EPYC, Intel Xeon).", "r²SCAN+rVV10 points that relax a cluster (first steps chosen on PET-OMat-S v1.0.0, corrected to them), in the DFT code, 2 runs (110 atoms): 1,196 to 1,859 s each on 8 vCPUs (AMD EPYC).", "r²SCAN+rVV10 points that relax a cluster, with the search for lower states, in the DFT code, 2 runs (109 to 110 atoms): 1,102 to 1,777 s each on 16 vCPUs (AMD EPYC, Intel Xeon).", "PBEsol points that relax a cluster, with the search for lower states, in the DFT code (110 atoms): 282 s on 16 vCPUs (Intel Xeon 6975P-C).", "rev-vdW-DF2 points that relax a cluster, with the search for lower states, in the DFT code (110 atoms): 1,078 s on 16 vCPUs (Intel Xeon).", "HSE06+D3(BJ) single point, with no result as it ran out of memory: 1,885 s on 32 vCPUs (Intel Xeon).", "HSE06+D3(BJ) single point of a cluster on its slab, with the search for lower states, in the DFT code (110 atoms): 1,886 s on 60 vCPUs (AMD EPYC).", "r²SCAN+rVV10 single points of a cluster lifted off its slab, with the search for lower states, in the DFT code (2 atoms): 217 s on 8 vCPUs (AMD EPYC 9755).", "r²SCAN+rVV10 relaxation of a clean slab (108 atoms): 353 s on 16 vCPUs (AMD EPYC).", "test of whether clusters break a slab's bonds, on the learned potential PET-MAD-S v1.6.0 (112 atoms): 367 s on 4 vCPUs (AMD EPYC).", "test of whether clusters break a slab's bonds, on the learned potential PET-OMat-S v1.0.0 (112 atoms): 242 s on 4 vCPUs (AMD EPYC).", "drawing of a cluster's random starts, 14 runs (109 to 114 atoms): 1 to 4 s each on 4 vCPUs (AMD EPYC, Intel Xeon).", "r²SCAN+rVV10 points that relax a cluster, with the search for lower states (first steps chosen on PET-MAD-S v1.6.0, corrected to them), in the DFT code (109 atoms): 1,251 s on 16 vCPUs (AMD EPYC 9755).", "PBEsol relaxation of a clean slab, 2 runs (108 atoms): 50 to 159 s each on 16 vCPUs (AMD EPYC).", "PBEsol points that relax a cluster, with the search for lower states (first steps chosen on PET-MAD-S v1.6.0, corrected to them), in the DFT code (109 atoms): 484 s on 16 vCPUs (Intel Xeon).", "rev-vdW-DF2 relaxation of a clean slab, 2 runs (108 atoms): 60 to 187 s each on 16 vCPUs (AMD EPYC).", "rev-vdW-DF2 points that relax a cluster, with the search for lower states (first steps chosen on PET-MAD-S v1.6.0, corrected to them), in the DFT code (109 atoms): 554 s on 16 vCPUs (Intel Xeon).", "HSE06+D3(BJ) single point of a cluster on its slab, with the search for lower states, in the DFT code (109 atoms): 3,833 s on 32 vCPUs (AMD EPYC 9755).", "r²SCAN+rVV10 single point of a clean slab, with the search for lower states, in the DFT code (108 atoms): 292 s on 16 vCPUs (AMD EPYC).", "r²SCAN+rVV10 states of a free atom in the DFT code (1 atoms): 224 s on 8 vCPUs (AMD EPYC).", "r²SCAN+rVV10 single point of a clean slab, for its band edges, in the DFT code (108 atoms): 10 s on one H200.", "PBEsol single point of a clean slab, with the search for lower states, in the DFT code (108 atoms): 125 s on 16 vCPUs (AMD EPYC).", "PBEsol states of a free atom in the DFT code (1 atoms): 118 s on 8 vCPUs (AMD EPYC).", "rev-vdW-DF2 single point of a clean slab, with the search for lower states, in the DFT code (108 atoms): 132 s on 16 vCPUs (AMD EPYC).", "rev-vdW-DF2 states of a free atom in the DFT code (1 atoms): 142 s on 8 vCPUs (AMD EPYC).", "HSE06+D3(BJ) single point of a clean slab, with the search for lower states, in the DFT code (108 atoms): 84 s on one H200.", "HSE06+D3(BJ) states of a free atom in the DFT code (1 atoms): 234 s on 8 vCPUs (AMD EPYC).", "HSE06+D3(BJ) single point of a clean slab, for its band edges, in the DFT code (108 atoms): 15 s on one H200."]}